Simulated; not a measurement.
{"formula": "Rb6LuS4", "space_group": "P6_3mc", "property": "orbital make-up of the electronic states", "method": {"name": "r²SCAN+rVV10, with Löwdin's projections of the states", "program": "our DFT code", "known_error": "In our tests on 61 crystals, our DFT code and VASP agreed within 0.05 eV on a centre and 1 point on a share nine times in ten, but another choice of orbitals often changes a share by 10 to 60% of itself, and typically moves a centre by 0.1 eV, or by 0.3 for an early metal's d and 0.7 for a metal's p."}, "notes": ["Our DFT code projects the states on free atoms' orbitals, made orthogonal by Löwdin's method, and our own script averages over energy, so counts and shares are approximate.", "A shell's centre is the mean energy of the middle 80% of its filled states, over all its element's atoms, and its marks are the means around their 10% and 90% points. Its count includes its share of the bonds, so a formally empty shell has one too.", "Energies are from the Fermi level, and states are counted down to −12 eV, or −17 for Rb 4p, Lu 5d and S 3p. A shell may have gaps between its marks, so its centre is a mean and needn't be a level. Weight in a distant band can pull a mark far out, and the centre too.", "Densities of states are of both spins, and are converged to about 5%, except beside narrow peaks and in dips. Those at the Fermi level are averaged over about 0.1 eV, so beside a steep edge they take in its tail.", "The empty d shell of Rb isn't projected on, though those of Ca, Sr and Ba are. So the other atoms' figures take in part of that weight, and can read up to about a fifth higher than they would beside one of those three.", "The d shell of Lu is wide enough to take in part of the neighbours' states, so its weight in the filled states and at the Fermi level can be too high.", "r²SCAN puts Lu's filled 4f levels too high, so their centre is too shallow.", "These states are calculated without spin–orbit coupling, which would split Lu 4f and Rb 4p."], "caution": "Some of these results are doubtful; see the notes after them.", "values": {"filled_shells": {"Rb 4p": {"electrons_per_atom": 6.0, "centre_eV": -13.72, "lower_mark_eV": -14.2, "upper_mark_eV": -13.4}, "Lu 5d": {"electrons_per_atom": 2.1, "centre_eV": null, "lower_mark_eV": null, "upper_mark_eV": -4.0}, "Lu 4f": {"electrons_per_atom": 14.0, "centre_eV": -6.06, "lower_mark_eV": -6.1, "upper_mark_eV": -6.0}, "S 3p": {"electrons_per_atom": 5.1, "centre_eV": -4.02, "lower_mark_eV": -4.7, "upper_mark_eV": -3.5}}, "states_at_the_fermi_level_per_eV_per_atom": 0.11, "mean_states_per_eV_per_atom_in_ranges_from_the_fermi_level": {"−1.5 to 0 eV": 0.061, "−0.3 to 0 eV": 0.12, "0 to 0.3 eV": 0.11, "0 to 1.5 eV": 0.48}, "shares_at_the_fermi_level_percent": {"S 3p": 4, "Lu 5d": 4, "the rest": 92}, "states_at_the_fermi_level_per_eV_per_atom_of_its_element": {"Lu 5d": 0.044, "Lu 4f": 0.0, "S 3p": 0.013}}, "structure": {"cell": {"a": 10.696, "c": 7.925}, "sites": [["Rb", "6c", 0.1334, 0.8666, 0], ["Rb", "6c", 0.4687, 0.5313, 0.3072], ["Lu", "2b", "1/3", "2/3", 0.7082], ["S", "2b", "1/3", "2/3", 0.0282], ["S", "6c", 0.2046, 0.7954, 0.6014]], "relaxed_in": "r²SCAN+rVV10", "starting_structure": "a guess, made by putting other elements into another crystal's structure, and relaxing or resizing it with learned potentials"}, "ground_state": {"method": "r²SCAN+rVV10", "program": "our DFT code", "energy_above_hull_meV_per_atom": 10, "magnetic_order": "none"}, "notes_on_the_results": {"notes": ["Part of Lu 5d lies far down, among the s bands, which pull its lower mark down to −13.8 eV, and can pull its centre too, which comes out at −5.42 eV, so neither is given as a value.", "Within 1.5 eV of the Fermi level the density of states, per eV and atom and averaged over about 0.1 eV, is highest (1.10) at +1.15 eV. Unaveraged, it is under 0.002, as in a gap or a very light band, from about −3.38 to −0.87 eV.", "The rest of the states lies in shells that aren't named, such as most elements' outer s, or in no orbital, as between the atoms. At the Fermi level it is so large that the named shells are a poor description. Most metals' empty p shells aren't projected on, so their neighbours' counts and shares take in part of that weight.", "The remaining notes are on the crystal's structure and ground state.", "The ground state's bands, in r²SCAN+rVV10, touch or overlap only slightly, and that functional can close a real gap."]}, "run_times": {"this_property": ["Our DFT code, r²SCAN+rVV10 single point with density of states (22 atoms, 4×4×4 k-mesh, 441-point k-mesh for the density of states): 2.8 min on 16 vCPUs (Intel Xeon)."]}}